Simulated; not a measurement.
{"formula": "Ag4PoSe", "space_group": "Amm2", "property": "electric field gradients and quadrupole couplings", "method": {"name": "r²SCAN", "program": "dft", "known_error": "These runs use's own PAW data, which differ from the ground state's."}, "notes": ["The gradients are for atoms at rest. Vzz is the tensor's principal value of largest size.", "Spin–orbit coupling is left out, which can move the gradients at and beside Po. In our tests it moved some heavy elements' by next to nothing, and Bi's in Bi₂Se₃ by over half.", "We haven't compared a gradient at Po with measurement, so the known error doesn't cover it.", "The remaining notes are on the crystal's structure and ground state.", "Nearly all the compounds of Po from which the hull is built are copies of like elements' compounds, so a missing competing phase is likelier than usual.", "r²SCAN puts Cu's and Ag's filled d levels too high, so such a compound's gap is typically 0.6 to 1.1 eV too narrow, and can close."], "caution": "Some of these results are doubtful; see the notes after them.", "structure": {"cell": {"a": 6.705, "b": 7.195, "c": 5.825}, "sites": [["Ag", "8f", 0.2748, 0.1977, 0], ["Po", "2a", 0, 0, 0.3132], ["Se", "2b", 0.5, 0, 0.6806]], "relaxed_in": "r²SCAN", "starting_structure": "a guess, made by putting other elements into another crystal's structure, with its cell estimated from like compounds, by learned potentials and a fit to DFT's volumes"}, "values": {"sites": {"Ag": {"Vzz_1e21_V_per_m2": 4.55, "asymmetry": 0.08, "Vzz_axis": "at 88° to its shortest bond (to Se)"}, "Po": {"Vzz_1e21_V_per_m2": 24.1, "asymmetry": 0.57}, "Se": {"Vzz_1e21_V_per_m2": 9.27, "asymmetry": 0.73}}}, "ground_state": {"method": "r²SCAN", "program": "dft", "energy_above_hull_meV_per_atom": 43, "magnetic_order": "none"}, "notes_on_the_results": {"notes": ["Among the atoms of Ag, Vzz lies along 4 different directions.", "By Löwdin's projections in the DFT code, Ag's d orbitals hold 9.91 electrons, and dxy + dx²−y² − (dxz + dyz)/2 − dz² is −0.02, with z along the axis of Vzz. These counts move charge from anions to cations, so they compare only between sites with like neighbours, and to about 0.03 electron. A positive imbalance makes Vzz more positive, but uneven p orbitals, which aren't counted, often outweigh it.", "At Po and Se, a coarser mesh of k-points may change the gradient by up to a quarter, or by 0.04 × 10²¹ V/m² where it is small."]}, "run_times": {"this_property": ["r²SCAN single point with electric field gradients (6 atoms, 2,700 k-points): 2.0 min on 4 vCPUs (Intel Xeon).", "r²SCAN single point with electric field gradients on a coarser k-mesh as a check (6 atoms, 1,372 k-points): 91 s on 4 vCPUs (Intel Xeon).", "r²SCAN single point (6 atoms, 320 k-points): 41 s on 4 vCPUs (Intel Xeon).", "Together these used 17 vCPU-minutes."]}}